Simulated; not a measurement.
{"formula": "FrInPb", "space_group": "P4/nmm", "property": "relaxed structure and formation energy", "method": {"name": "r²SCAN", "program": "our DFT code", "known_error": "On alloys and other crystals with few anions or none in our tests, it missed measured formation enthalpies by 0.05 eV per atom and volumes by 1.5% on average."}, "notes": ["A learned potential took the relaxation's first steps, and DFT finished it. No distortion of lower symmetry was looked for, except any that an order of spins or orbitals brings, so the crystal may be unstable against one.", "The values with spin–orbit coupling rest on a further run, with no atom moved. All the others leave it out. In our tests on six compounds, our DFT code and VASP differed by 0.01 eV per atom on average in the coupling's effect on the formation energy.", "The hull is built from a list of measured and predicted phases of these elements, in the same method. Most of those were relaxed by a learned potential and then loosely by DFT, which in a few left the potential's cell as it was.", "The states at the Fermi level are averaged over about 0.1 eV.", "Our list of phases has no other structure of this formula, so none was compared.", "Nearly all the compounds of Fr from which the hull is built are copies of like elements' compounds, so a missing competing phase is likelier than usual.", "Francium has no stable isotope, so this crystal is radioactive."], "structure": {"origin_choice": 2, "cell": {"a": 5.091, "c": 9.629}, "sites": [["Fr", "2c", 0.25, 0.25, 0.3409], ["In", "2a", 0.75, 0.25, 0], ["Pb", "2c", 0.25, 0.25, 0.8116]], "relaxed_in": "r²SCAN", "before_relaxation": {"source": "a guess, made by putting other elements into another crystal's structure, with its cell estimated from like compounds, by learned potentials and a fit to DFT's volumes", "space_group": "P4/nmm", "origin_choice": 2, "cell": {"a": 5.146, "c": 9.518}, "sites": [["Fr", "2c", 0.25, 0.25, 0.3351], ["In", "2a", 0.75, 0.25, 0], ["Pb", "2c", 0.25, 0.25, 0.8096]]}}, "values": {"formation_energy_eV_per_atom": -0.278, "energy_above_hull_meV_per_atom": 14, "band_gap_eV": 0.0, "states_at_fermi_level_per_eV_per_atom": 0.27, "unenhanced_sommerfeld_coefficient_mJ_per_K2_per_mol_of_atoms": 0.63, "density_g_per_cm3": 7.25, "volume_Å3_per_atom": 41.59, "magnetic_order": "none", "formation_energy_with_spin_orbit_eV_per_atom": -0.311, "band_gap_with_spin_orbit_eV": 0.0, "states_at_fermi_level_with_spin_orbit_per_eV_per_atom": 0.14, "dimensions_of_bonding": 3, "is_polar": false, "nearest_neighbours_Å": {"In–Pb": 3.13, "Fr–Pb": 3.89}, "neighbours": {"Fr": "5 Pb (4 at 3.89 and 1 at 4.53 Å), 4 In at 4.15 Å and 4 Fr at 4.73 Å [1 more Pb at 5.10 Å]", "In": "4 Pb at 3.13 Å, 4 In at 3.60 Å and 4 Fr at 4.15 Å", "Pb": "4 In at 3.13 Å and 5 Fr (4 at 3.89 and 1 at 4.53 Å) [1 more Fr at 5.10 Å]"}, "lowest_mixture_of_other_formulas": [{"formula": "FrIn3", "space_group": "I-4m2", "share_of_atoms": 0.444, "formation_energy_eV_per_atom": -0.251, "structure_is_by_analogy": true}, {"formula": "Fr4Pb9", "space_group": "P2_1/c", "share_of_atoms": 0.289, "formation_energy_eV_per_atom": -0.3, "structure_is_by_analogy": true}, {"formula": "FrPb", "space_group": "I4_1/acd", "share_of_atoms": 0.267, "formation_energy_eV_per_atom": -0.351, "structure_is_by_analogy": true}], "energy_above_that_mixture_meV_per_atom": 14}, "notes_on_the_results": {"notes": ["The formation energy is relative to bcc Fr (a calculated form, as the solid has never been made), tetragonal In and fcc Pb.", "The relaxed crystal is itself among the listed phases, one built by analogy with a form of CsInPb.", "No moments survive from a start with parallel spins.", "Its electrons could fill whole bands, but these overlap the next by at least 0.77 eV."]}, "run_times": {"relaxation_and_ground_state": ["The learned potential PET-MAD, first guess at the structure, which DFT may not use (6 atoms): 9 s on 4 vCPUs (Intel Xeon).", "Our DFT code, r²SCAN single point, 3 runs (6 atoms): from 12 s (128 k-points, light settings) to 37 s (75 k-points, spin-polarised) on 4 vCPUs (Intel Xeon), summing to 83 s.", "Our DFT code, r²SCAN relaxation (6 atoms, 150 k-points, 8 steps): 99 s on 4 vCPUs (Intel Xeon).", "Our DFT code, r²SCAN relaxation (6 atoms, 384 k-points, 7 steps): 55 s on 16 vCPUs (Intel Xeon).", "Our DFT code, r²SCAN single point with band energies (6 atoms, 192 k-points, bands at 108 k-points): 64 s on 4 vCPUs (Intel Xeon).", "Our DFT code, r²SCAN single point with density of states (6 atoms, 64 k-points, 512-point k-mesh for the density of states): 21 s on 4 vCPUs (Intel Xeon).", "Our DFT code, r²SCAN+SOC single point with density of states (6 atoms, 64 k-points, 512-point k-mesh for the density of states): 40 s on 16 vCPUs (AMD EPYC).", "Together these used 44 vCPU-minutes."]}}